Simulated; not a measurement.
{"formula": "RaGeTeO6", "space_group": "P-6c2", "property": "Bader charges", "method": {"name": "r²SCAN, with Bader's analysis of the density", "program": "our DFT code", "known_error": "In our tests on over 100 crystals, our DFT code's and VASP's mean charges of an element differed by 0.01 e in the median, and by about 0.3 e at most, in perchlorates, where our DFT code's match a calculation with all the electrons."}, "notes": ["A Bader charge is not an oxidation state: in a salt it's usually smaller, and in an alloy it also counts how the atoms share the space.", "Our own script averages the atoms' charges, and gives any maximum of the density on a bond between two like atoms of a non-metal or metalloid to those atoms.", "The values leave out spin–orbit coupling.", "The remaining notes are on the crystal's structure and ground state.", "Nearly all the compounds of Ra from which the hull is built are copies of like elements' compounds, so a missing competing phase is likelier than usual.", "The gap in r²SCAN is typically 20 to 30% too narrow, by our tests."], "structure": {"cell": {"a": 5.125, "c": 12.038}, "sites": [["Ra", "2b", 0, 0, 0.25], ["Ge", "2c", "1/3", "2/3", 0], ["Te", "2e", "2/3", "1/3", 0], ["O", "12l", 0.0038, 0.3912, 0.0905]], "relaxed_in": "r²SCAN", "starting_structure": "a guess, made by putting other elements into another crystal's structure, with its cell estimated from like compounds, by learned potentials and a fit to DFT's volumes"}, "values": {"mean_charges_e": {"Ra": 1.74, "Ge": 2.52, "Te": 3.4, "O": -1.28}, "mean_basin_volumes_Å3": {"Ra": 30.1, "Ge": 6.2, "Te": 8.7, "O": 15.2}}, "ground_state": {"method": "r²SCAN", "program": "our DFT code", "energy_above_hull_meV_per_atom": 0, "magnetic_order": "none"}, "run_times": {"this_property": ["Our DFT code, r²SCAN single point with Bader charges (18 atoms, 192 k-points): 53 s on 4 vCPUs (Intel Xeon)."]}}